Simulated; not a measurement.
{"formula": "LiNb3O8", "space_group": "C2/c", "property": "Bader charges", "method": {"name": "r²SCAN, with Bader's analysis of the density", "program": "our DFT code", "known_error": "In our tests on over 100 crystals, our DFT code's and VASP's mean charges of an element differed by 0.01 e in the median, and by about 0.3 e at most, in perchlorates, where our DFT code's match a calculation with all the electrons."}, "notes": ["Sites are numbered by element in the order of the structure's list, and are given only where an element's atoms differ by 0.05 e or more.", "A Bader charge is not an oxidation state: in a salt it's usually smaller, and in an alloy it also counts how the atoms share the space.", "Our own script averages the atoms' charges, and gives any maximum of the density on a bond between two like atoms of a non-metal or metalloid to those atoms.", "The remaining notes are on the crystal's structure and ground state.", "In a wide-gap oxide of Ti, V, Nb, Ta, Mo or W, the gap in r²SCAN is typically 0 to 15% below the measured edge of absorption, by our tests."], "values": {"mean_charges_e": {"Li": 0.92, "Nb": 2.88, "O": -1.19}, "charges_of_unlike_sites_e": {"Nb1": 2.92, "Nb2": 2.86}, "mean_basin_volumes_Å3": {"Li": 3.3, "Nb": 9.2, "O": 13.4}}, "structure": {"cell": {"a": 9.47, "b": 11.601, "c": 5.021, "beta": 90.96}, "sites": [["Li", "4e", 0, 0.1607, 0.25], ["Nb", "4e", 0, 0.6622, 0.25], ["Nb", "8f", 0.237, 0.0908, 0.7494], ["O", "8f", 0.1154, 0.197, 0.6016], ["O", "8f", 0.1182, 0.3202, 0.074], ["O", "8f", 0.1311, 0.4363, 0.5779], ["O", "8f", 0.1469, 0.0493, 0.0656]], "relaxed_in": "r²SCAN", "starting_structure": "a guess, made by putting other elements into another crystal's structure, and relaxing or resizing it with learned potentials"}, "ground_state": {"method": "r²SCAN", "program": "our DFT code", "energy_above_hull_meV_per_atom": 0, "magnetic_order": "none"}, "run_times": {"this_property": ["Our DFT code, r²SCAN single point with Bader charges (24 atoms, 144 k-points): 12 s on 16 vCPUs (AMD EPYC)."]}}